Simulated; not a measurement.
{"material": "I4/mcm W₅Si₃(100) on I-42d SiO₂(001)", "family": "metals on semiconductors and insulators", "design": {"substrate": "SiO2 I-42d", "film": "W5Si3", "fit": 1}, "method": "One abrupt interface between two stoichiometric slabs in vacuum, at 0 K, with the film strained to the substrate. Indices are on the axes of each space group's standard setting. Each crystal was relaxed beforehand in r²SCAN+rVV10 in VASP. The learned potential PET-MAD ranked its faces and endings, and with D3 chose the arrangement, and but for magnetic metals and some other magnets set the film's thinning and inner displacements and each slab's far face, which DFT holds as they are. r²SCAN+rVV10 in our DFT code (PAW, 480 eV, dipole correction) relaxed up to 6 Å on each side of the interface, and the same atoms of each slab alone, for up to three pairs of endings. The values are those of the pair with the highest work of separation less the cost of its two cuts, which is the potential's less what the bare slabs gain in DFT. Band edges are those of the unstrained bulk crystals in HSE06, plus any spin–orbit shift from r²SCAN in VASP, lined up by the atoms' potentials in each slab's middle, and followed to the interface along any field there.", "check_against_measurements": {"summary": "The barriers were compared with published measurements on 249 pairs, whatever face was measured and with a pair's two barriers related by its measured gap, and were 0.45 eV off for electrons and 0.53 for holes (root mean square), with the largest misses on wide gaps. Their differences between two substrates under one metal beat predicting none, though for electrons only narrowly without the gaps of over 5 eV, but those between two metals on one substrate didn't: they were 0.44 eV off against 0.38, though 70% of those measured at 0.2 eV or more had the right sign. The works were compared with those of 62 pairs, mostly from liquid drops on ceramics or glass and then raised by 28% (the median by which the solid metals' calculated surface energies exceed their liquids' measured surface tensions), and were 0.76 J/m² too high on average, most of all on nitrides, SiC and diamond, and their differences were worse than predicting none (1.04 against 0.54 J/m²). The dipole is unchecked. Where two metals' barriers were calculated to differ by 0.65 eV or more, the measured difference was typically a third of that, so a ranking of metals is the calculation's, and may not hold in real contacts. The 25 electron barriers that were calculated at 0.6 eV or less, with 1.5 eV or more for holes, were 0.5 eV too low on average. About a fifth of the library was added after this comparison: most of its magnets, ordered alloys and semimetals, every crystal of over 24 atoms, and those with Pr, Nd or a noble gas. Eleven electron barriers with those metals, seven of them Cr's, were then 0.77 eV off, or 0.43 without Cr on BN, which was 2.2 eV too low. Three more were stopped unfinished.", "properties": {"electron barrier": {"bar": "missed, with an error in a change of substrate of 0.63 eV, against a bar of 0.40 and 1.31 for predicting no change", "least_change_taken_as_resolved": "0.65 eV"}, "hole barrier": {"bar": "missed, with an error in a change of substrate of 0.80 eV, against a bar of 0.40 and 1.71 for predicting no change", "least_change_taken_as_resolved": "0.8 eV"}}, "failed": {"a barrier's change between two metals on one substrate": "an error of 0.44 eV, against a bar of 0.40 and 0.38 for predicting no change", "work of separation": "an error in a change of 1.04 J/m², against a bar of 0.45 and 0.54 for predicting no change"}}, "known_limit": "Against measurements of liquid metals on crystals with a gap, this method's works of separation did worse than predicting no change. They are those of ideal, clean faces, and can be many times the measured ones, above all on diamond, SiC and nitrides. Our DFT code often warns that a k-mesh, which is shifted off Γ, lacks the crystal's symmetry. For 107 bulk crystals with that warning, the HSE06 gaps were within 0.1 eV of VASP's. Its effect on the slabs is untested.", "warnings": ["Nothing tests how far the two crystals would react in time, or whether this interface could be grown. Other faces, endings or oxygen contents can give very different values."], "caution": "Some of these results are doubtful; see the notes after them.", "substrate": {"formula": "SiO2", "space_group": "I-42d", "lattice_lengths_A": [4.886, 4.886, 7.298], "face": "(001)", "cells_in_the_ending": 1, "outer_planes_before_relaxing": "O, Si at 0.9 Å, O₂ at 1.8 Å, Si at 2.7 Å (the cut goes through a plane of O₂, and leaves it partly filled, with O)", "on_the_relaxed_bare_face": "each element's outermost atom lies at a depth of 0.0 Å for O and 1.1 Å for Si", "hse06_gap_eV": 7.83, "r2scan_rvv10_gap_without_spin_orbit_coupling_eV": 6.53, "spin_orbit_coupling_included": false, "bare_ionisation_energy_eV": 9.8, "bare_electron_affinity_eV": 1.98}, "film": {"formula": "W5Si3", "space_group": "I4/mcm", "lattice_lengths_A": [9.595, 9.595, 4.925], "face": "(100)", "cells_in_the_ending": 1, "outer_planes_before_relaxing": "W₂, Si₂ at 1.0 Å, W₂ at 1.9 Å, W₂Si₂ at 2.7 Å", "on_the_relaxed_bare_face": "each element's outermost atom lies at a depth of 0.0 Å for W and 0.5 Å for Si", "note": "The lattice lengths are the unstrained crystal's, and the bare levels the strained film's.", "bare_work_function_eV": 4.47}, "fit": "1 cell of W₅Si₃(100) on 2 of SiO₂(001), with [001] along [100], in 47.7 Å² and 108 atoms; the film is strained by +1.8% and −0.8% in the plane and −0.2% along its normal", "values": {"electron_barrier_eV": 2.35, "hole_barrier_eV": 5.47, "work_of_separation_J_per_m2": 1.0, "shortest_distance_across_A": 2.16, "interface_dipole_eV": 0.15}, "standard_errors": {}, "definitions": {"electron_barrier_eV": "The substrate's conduction edge less the Fermi level.", "hole_barrier_eV": "The Fermi level less the substrate's valence edge.", "work_of_separation_J_per_m2": "The energy to part the interface into two relaxed slabs, with the film still strained.", "shortest_distance_across_A": "The shortest distance between an atom of the substrate and one of the film.", "interface_dipole_eV": "How far joining raises the film's levels against the substrate's, from where a common vacuum level puts them."}, "search": ["the learned potential PET-MAD, with D3's dispersion, relaxed 32 placings, and has a work of separation of 2.16 J/m² for this one", "SiO₂ ends, before relaxing and in one cell of its face, in O, Si at 0.9 Å, O₂ at 1.8 Å, Si at 2.7 Å (the cut goes through a plane of O₂, and leaves it partly filled, with O)", "W₅Si₃ ends, before relaxing and in one cell of its face, in W₂, Si₂ at 1.0 Å, W₂ at 1.9 Å, W₂Si₂ at 2.7 Å"], "other_endings": [], "bonding": "shortest distance across 2.16 Å (W–O, the film's atom first); contacts within 1.17 times their covalent radii and 0.7 Å of both atoms' shortest: W–O 6.3 per nm² at 2.16–2.27 Å, Si–Si 2.1 per nm² at 2.34 Å", "structure": {"cell_A": [[4.886, 0.0, 0.0], [0.0, 9.771, 0.0], [0.0, 0.0, 46.08]], "symbols": "O Si O O Si O O Si O O Si O O Si O O Si O O Si O O Si O O Si O O Si O O Si O O Si O O Si O O Si O O Si O O Si O O Si O O Si O O Si O O Si O W W Si Si W W W W Si Si W W Si Si W W W W Si Si W W W W Si Si W W Si Si W W W W Si Si W W W W Si Si W W Si Si W W", "substrate_atoms": 60, "positions_from_the_learned_potential_A": [[2.18, 3.16, 6.75], [2.69, 4.27, 7.64], [4.2, 4.53, 8.05], [1.79, 0.42, 8.5], [0.33, 0.2, 9.18], [4.63, 1.56, 9.79], [0.55, 4.0, 10.35], [0.06, 2.61, 10.99], [1.2, 1.95, 11.92], [3.63, 2.93, 11.85], [2.44, 2.44, 12.82], [1.92, 3.66, 13.73], [2.97, 1.22, 13.73], [2.44, 4.89, 14.64], [3.66, 4.36, 15.56], [1.22, 0.53, 15.56], [0.0, 0.0, 16.47], [4.36, 1.22, 17.38], [0.53, 3.66, 17.38], [0.0, 2.44, 18.29], [1.14, 2.02, 19.33], [3.6, 2.97, 19.12], [2.55, 2.23, 20.06], [2.46, 3.12, 21.41], [3.03, 0.76, 20.53], [2.27, 4.6, 21.99], [3.22, 4.74, 23.35], [0.96, 0.59, 22.15], [4.84, 0.8, 23.39], [4.67, 2.41, 23.64], [2.18, 8.05, 6.75], [2.69, 9.16, 7.64], [4.2, 9.41, 8.05], [1.79, 5.3, 8.5], [0.33, 5.08, 9.18], [4.63, 6.45, 9.79], [0.55, 8.88, 10.35], [0.06, 7.49, 10.99], [1.2, 6.84, 11.92], [3.63, 7.82, 11.85], [2.44, 7.33, 12.82], [1.92, 8.55, 13.73], [2.97, 6.11, 13.73], [2.44, 9.77, 14.64], [3.66, 9.24, 15.56], [1.22, 5.41, 15.56], [0.0, 4.89, 16.47], [4.36, 6.11, 17.38], [0.53, 8.55, 17.38], [0.0, 7.33, 18.29], [1.22, 6.85, 19.23], [3.69, 7.7, 19.33], [2.47, 7.13, 20.19], [2.18, 8.18, 21.4], [2.75, 5.72, 20.95], [2.4, 9.73, 21.78], [3.4, 0.16, 23.04], [0.74, 4.7, 22.52], [4.73, 4.04, 23.72], [0.54, 9.73, 24.64], [3.03, 7.5, 39.33], [0.59, 6.23, 39.33], [0.59, 8.67, 38.7], [3.03, 5.05, 38.7], [0.59, 4.23, 37.67], [3.03, 9.49, 37.67], [4.25, 6.86, 36.95], [1.81, 6.86, 36.95], [4.25, 1.98, 37.3], [1.8, 1.98, 37.3], [0.58, 9.59, 36.33], [3.03, 4.14, 36.32], [0.58, 5.19, 35.36], [3.03, 8.53, 35.36], [0.58, 2.65, 34.95], [3.03, 1.3, 34.95], [3.03, 6.1, 34.37], [0.58, 7.62, 34.38], [3.02, 3.62, 33.86], [0.58, 0.33, 33.86], [3.03, 9.05, 32.97], [0.58, 4.68, 32.96], [1.8, 1.97, 32.25], [4.25, 1.98, 32.25], [1.8, 6.86, 32.25], [4.25, 6.86, 32.25], [3.03, 4.68, 31.54], [0.58, 9.04, 31.53], [3.03, 0.33, 30.63], [0.58, 3.61, 30.63], [3.03, 7.63, 30.11], [0.58, 6.1, 30.13], [0.58, 1.29, 29.54], [3.02, 2.66, 29.57], [0.57, 8.53, 29.11], [3.04, 5.19, 29.16], [0.58, 4.15, 28.16], [3.03, 9.61, 28.15], [4.28, 6.79, 27.55], [1.81, 6.84, 27.6], [4.23, 2.02, 27.24], [1.8, 2.0, 27.24], [0.58, 9.58, 26.77], [2.99, 4.26, 26.87], [0.6, 5.0, 25.74], [3.03, 8.47, 25.92], [2.98, 6.14, 25.04], [0.65, 7.51, 25.14]], "relaxed_positions_A": [[2.18, 3.16, 6.75], [2.69, 4.27, 7.64], [4.2, 4.53, 8.05], [1.79, 0.42, 8.5], [0.33, 0.2, 9.18], [4.63, 1.56, 9.79], [0.55, 4.0, 10.35], [0.06, 2.61, 10.99], [1.2, 1.95, 11.92], [3.63, 2.93, 11.85], [2.44, 2.44, 12.82], [1.92, 3.66, 13.73], [2.97, 1.22, 13.73], [2.44, 4.89, 14.64], [3.66, 4.36, 15.56], [1.22, 0.53, 15.56], [0.0, 0.0, 16.47], [4.36, 1.22, 17.38], [0.53, 3.66, 17.38], [0.0, 2.44, 18.29], [1.14, 2.02, 19.33], [3.58, 2.96, 19.08], [2.55, 2.22, 20.06], [2.5, 3.12, 21.4], [3.03, 0.75, 20.49], [2.28, 4.58, 22.0], [3.26, 4.71, 23.32], [0.99, 0.62, 22.15], [4.87, 0.83, 23.41], [4.71, 2.42, 23.68], [2.18, 8.05, 6.75], [2.69, 9.16, 7.64], [4.2, 9.41, 8.05], [1.79, 5.3, 8.5], [0.33, 5.08, 9.18], [4.63, 6.45, 9.79], [0.55, 8.88, 10.35], [0.06, 7.49, 10.99], [1.2, 6.84, 11.92], [3.63, 7.82, 11.85], [2.44, 7.33, 12.82], [1.92, 8.55, 13.73], [2.97, 6.11, 13.73], [2.44, 9.77, 14.64], [3.66, 9.24, 15.56], [1.22, 5.41, 15.56], [0.0, 4.89, 16.47], [4.36, 6.11, 17.38], [0.53, 8.55, 17.38], [0.0, 7.33, 18.29], [1.23, 6.85, 19.21], [3.69, 7.7, 19.31], [2.47, 7.12, 20.2], [2.18, 8.2, 21.38], [2.73, 5.71, 20.94], [2.42, 9.74, 21.78], [3.43, 0.18, 23.02], [0.76, 4.66, 22.5], [4.76, 4.06, 23.77], [0.56, 9.73, 24.65], [3.03, 7.52, 39.34], [0.59, 6.25, 39.34], [0.59, 8.69, 38.71], [3.03, 5.08, 38.71], [0.59, 4.26, 37.68], [3.03, 9.52, 37.68], [4.25, 6.88, 36.96], [1.81, 6.89, 36.96], [4.25, 2.0, 37.31], [1.8, 2.0, 37.31], [0.58, 9.61, 36.34], [3.03, 4.16, 36.33], [0.58, 5.22, 35.37], [3.03, 8.55, 35.37], [0.58, 2.68, 34.96], [3.03, 1.32, 34.96], [3.03, 6.13, 34.38], [0.58, 7.65, 34.39], [3.02, 3.64, 33.87], [0.58, 0.36, 33.87], [3.03, 9.07, 32.98], [0.58, 4.7, 32.97], [1.8, 2.0, 32.26], [4.25, 2.0, 32.26], [1.8, 6.89, 32.26], [4.25, 6.89, 32.26], [3.03, 4.71, 31.54], [0.58, 9.07, 31.54], [3.02, 0.36, 30.64], [0.59, 3.63, 30.65], [3.04, 7.66, 30.11], [0.58, 6.12, 30.13], [0.58, 1.3, 29.57], [3.02, 2.69, 29.59], [0.55, 8.54, 29.12], [3.04, 5.23, 29.16], [0.56, 4.19, 28.18], [3.04, 9.62, 28.14], [4.27, 6.83, 27.51], [1.8, 6.89, 27.6], [4.23, 2.06, 27.26], [1.79, 2.03, 27.25], [0.57, 9.61, 26.8], [2.96, 4.29, 26.88], [0.58, 5.07, 25.76], [3.04, 8.46, 25.89], [2.91, 6.13, 25.06], [0.64, 7.58, 25.18]], "largest_force_eV_per_A": 0.063}, "notes_on_the_results": {"warnings": ["SiO₂'s bare levels, and so the dipole, are those of its partly filled plane, and may be far from a real surface's. So may the line-up, where the crystals hardly bond.", "The joined cell has rearranged, moving an atom of O in SiO₂ by 1.7 Å, and another search could end elsewhere.", "Alone, the slab of SiO₂ has rearranged, moving an atom of O by 2.5 Å. Its bare levels are that slab's, and the work is measured against it."]}, "run_times": ["structure search with the learned potential PET-MAD and D3 (108 atoms): 511 s on 16 vCPUs (AMD EPYC).", "r²SCAN+rVV10 potentials and edges of a bulk crystal in our DFT code (6 atoms): 6 s on 16 vCPUs (AMD EPYC).", "HSE06 band edges of a bulk crystal in our DFT code (6 atoms): 8 s on 16 vCPUs (AMD EPYC).", "r²SCAN+rVV10 relaxation of a slab in our DFT code, 3 runs (48 to 108 atoms): 90 to 1,162 s each on 16 vCPUs (AMD EPYC).", "r²SCAN+rVV10 single point of a slab in our DFT code, 3 runs (48 to 108 atoms): 49 to 174 s each on 16 vCPUs (AMD EPYC, Intel Xeon)."]}